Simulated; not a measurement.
{"film": "amorphous In–Nb oxide (In:Nb = 5:1)", "defect": "an oxygen vacancy", "series": "Oxygen vacancies in amorphous In–Nb oxide (In:Nb = 5:1), from site to site", "method": "Plane-wave PAW DFT in our DFT code, at the one k-point (¼, ¼, ¼) and at the film's own fixed lattice. r²SCAN found the structures, with the middle of a smooth cutoff at 330 eV in the searches and then at 540 eV. HSE06, DD-PBE0 and HISS are single points at those structures, at 510 eV. DD-PBE0 has 1/ε∞ = 0.242 of exact exchange, by the film's calculated ε∞, and HISS is a double range-separated hybrid. An even number of electrons was relaxed without spin, and then tested for a lower magnetic state in r²SCAN, but in the hybrids' single points only at saddles with a narrow gap, and where Nb has about a fifth or more of r²SCAN's highest filled level. \"HSE06, relaxed\" is no single point, but has each structure converged again in HSE06. At each charge DFT relaxed starting structures about the site, and for a full shell that stayed there a learned potential proposed more. The lowest form at the site was taken, which needn't be the lowest in the cell. Where hops were searched, it then settled, step by step, into any lower minimum that it reaches with its electrons kept, either over less than 0.2 eV or, if that minimum is no hop away, by a way no higher than its lowest hop. Values are for the settled form unless they say otherwise. No search was made for single electrons on one or two Nb ions, which r²SCAN may not hold. A vacancy lies at that O site of the perfect film which is left over when all O are matched to those by the least movement, so it can move while trapped electrons stay on some of the same metals. An ionised one often settles at another site, and its main level then includes that move. Annealing, which wasn't done, would let an ionised one find lower sites and the glass close up further about it, and so raise its levels. Where no other start held two electrons, some moved metals or an O by 1 to 3 Å to make room for them, and how fast such a form arises is unknown. A hop moves an O or H by over 1.5 Å to another site, or changes what an H is bonded to. It keeps any trapped electrons at every minimum and saddle on its way, and in r²SCAN has a barrier back of at least 0.15 eV. Its barrier is r²SCAN's highest saddle over the start, with no zero-point energy or correction for images. Where it has several, those within 0.1 eV of that one were tested too, and some lower ones, as where its prefactor is large. Its rate adds the waiting time over any of them that lengthens the wait by a quarter or more in some method. An untested one may still be the slowest. A rate is along that one way, and counts no time in any minimum but the start. A hop's end may fall further. A single hop may be undone, so these aren't the activation energies of diffusion. Climbing-image nudged elastic bands (NEBs) ran towards the likeliest neighbouring minima. A saddle was sought at each hump, and any that converged was relaxed down both sides, until saddles, or NEBs with no hump, joined the two ends, or a few rounds had run. The lowest hops found are given, with each sort of end in turn. Rates are from harmonic transition-state theory with quantum modes and no thermal expansion, times Skodje and Truhlar's tunnelling factor for a parabolic barrier. A prefactor is one saddle's rate divided by exp(−barrier/kT), so it includes the zero-point energy, which the barrier leaves out. Every method's rate has r²SCAN's prefactor, in which any other mode within 15 cm⁻¹ of zero counts as 15. The modes are the whole cell's, at the lower cutoff. Structures and charges are r²SCAN's. A metal counts as bonded to O and to H within 2.65 and 2.45 Å for In and 2.65 and 2.35 Å for Nb. A bond to O is broken or made if it passes that by 0.15 Å on both sides. Coordinates are in Å from the O, the vacant site, the H or the middle of two H.", "film's_making": "The film is modelled by 6 cubic and periodic cells of 160 atoms, with no surface and no hydrogen of their own. They're fully oxidised (In at +3, Nb at +5), so no cation dopes them, and they have no carriers. A learned potential cooled each from a melt, at 30 K/ps from 1,900 to 700 K, at no pressure. Its cations began mixed at random, and cells so small can't show whether they would separate. r²SCAN relaxed the cells to zero pressure, though a cube keeps a shear stress, mostly of 1 to 2 GPa, and aged them: it put a vacancy (neutral, and +2) or a proton at each O, or a hydride beside each metal atom, relaxed, undid that and relaxed again, and kept forms that were over 0.04 eV lower with no O–O or metal–metal bond. A wider search can still find lower ones. A sputtered or ALD film isn't made so, and its structure may differ.", "known_errors": "A random sample of defects was repeated, across some tens of amorphous oxides of In or Sn with various other cations. At the same structures, 55 r²SCAN barriers differed in VASP by 0.04 eV (root mean square; 5% of their mean). Against the RPA at the same structures, 227 barriers differed by 14% of their mean in r²SCAN, 8% in HSE06, 7% in DD-PBE0 and 18% in HISS (root mean squares). On average r²SCAN's were 7% lower, and HISS's 7% higher. The following tests are of the same methods in amorphous In–Ga–Zn oxides, and not in this film. At 34 sites r²SCAN's search was repeated with twice the effort and another seed. Of their 50 lowest barriers, 37 stayed within 0.05 eV. The rest moved by a median of 24%, and three several-fold, mostly as the defect began in another form. At the full cutoff and with opposite finite differences, 12 hops' r²SCAN prefactors moved by 0.08 of a decade (root mean square; 20%), but the harmonic approximation itself wasn't tested. Converged again in cells eight times as large, in r²SCAN at the lower cutoff, 61 barriers moved by 0.10 eV (root mean square; 12% of their mean), and most where the defect rearranges the film widely. Nine more had saddles whose filled level lay over r²SCAN's conduction edge or within 0.3 eV of it, and at least four of those ionised. Even with their electrons kept at the defect, the nine fell by 25% on average (17% in HSE06 at those structures), and two by over 75%. ", "lab_check": "Nothing that this method gives for defects in this film has been checked against measurements. Against six measured amorphous oxides with Sn or Mg, HSE06's gaps were on average 31% too narrow, and HISS's and DD-PBE0's 12 and 15% off (root mean squares). What follows is of the same method in oxides of In, Ga and Zn alone. We found no measured barrier or rate that is known to be this defect's, so these values are unchecked. Models of films' anneals and transistors' drift that were built on like calculations have missed their tests against measurements.", "cell": {"atoms": "In50 Nb10 O100", "side_Å": 12.75, "film's_density_g/cm³": 6.45}, "site": "cell 1, site 144 (In3), an O that was chosen at random, apart from its cell's others", "charges": [{"charge": "+2", "start": {"vacant_O_site_in_the_perfect_film,_which_isn't_the_chosen_one": {"its_metals_(and_how_many_O_each_has)": "Nb at 1.88 Å (6 O), In at 2.15 Å (5 O)", "Bader_charge_e": -1.2, "electron's_potential_energy_over_the_mean_at_O_eV": -0.03}}, "search": "21 relaxations at neighbouring places, 34 NEBs and 33 saddles", "hops": [{"hop": "the vacancy moves", "saddles_on_the_way": 1, "film's_change": {"furthest_move": "O by 2.06 Å", "move_over_0.5_Å": "4 O", "bonds_broken": "2 In–O and 1 Nb–O", "bonds_made": "6 In–O"}, "saddle": {"its_unstable_mode_moves_most": "O", "moving_O's_metals": "Nb at 1.79 Å (6 O)", "atoms_within_3.5_Å_of_the_moving_O_xyz": "O 0.00 0.00 0.00; Nb 0.24 1.61 0.74; O 0.90 -1.53 -1.87; O 1.20 1.93 -1.24; O -1.83 -1.91 0.54; In -1.26 -1.98 -1.44; O -1.76 1.89 0.98; O 0.22 1.01 2.58; Nb 1.98 -2.12 -0.37; In -0.24 1.11 -2.76; In -2.76 -0.09 1.31; O 0.45 -2.99 0.40; O -1.75 -0.31 -2.65; O 2.30 1.81 1.40; Nb -0.60 -2.59 2.04", "imaginary_wavenumber_cm⁻¹": 108}, "end": {"metals_about_the_emptied_site": "Nb2"}, "end_over_the_start_eV": {"r²SCAN": 0.12, "HSE06": 0.1, "DD-PBE0": 0.1, "HISS": 0.18, "HSE06, relaxed": 0.13}, "barrier_eV": {"r²SCAN": 0.52, "HSE06": 0.48, "DD-PBE0": 0.48, "HISS": 0.55, "HSE06, relaxed": 0.51}, "barrier's_range_across_methods": {"eV": 0.07, "percent_of_their_mean": 15}, "zero-point_change_eV": 0.02, "rates": {"100 °C": {"prefactor_THz": 0.57, "log10_of_the_rate_per_second": {"r²SCAN": 4.8, "HSE06": 5.3, "DD-PBE0": 5.2, "HISS": 4.3, "HSE06, relaxed": 4.9}, "range_in_decades": 1.0}, "250 °C": {"prefactor_THz": 0.64, "log10_of_the_rate_per_second": {"r²SCAN": 6.8, "HSE06": 7.2, "DD-PBE0": 7.1, "HISS": 6.5, "HSE06, relaxed": 6.9}, "range_in_decades": 0.7}, "400 °C": {"prefactor_THz": 0.68, "log10_of_the_rate_per_second": {"r²SCAN": 8.0, "HSE06": 8.2, "DD-PBE0": 8.2, "HISS": 7.7, "HSE06, relaxed": 8.0}, "range_in_decades": 0.6}}}, {"hop": "the vacancy moves", "saddles_on_the_way": 3, "film's_change": {"furthest_move": "O by 2.40 Å", "move_over_0.5_Å": "7 O and 1 In", "bonds_broken": "5 In–O", "bonds_made": "8 In–O and 2 Nb–O"}, "saddle": {"its_unstable_mode_moves_most": "O", "moving_O's_metals": "In at 1.98 Å (4 O), In at 2.10 Å (6 O)", "atoms_within_3.5_Å_of_the_moving_O_xyz": "O 0.00 0.00 0.00; In 1.69 -0.86 0.55; In -2.08 -0.27 0.05; O -1.82 1.83 0.00; In -0.70 2.01 -1.84; O 0.66 0.61 -2.71; In -0.23 2.73 1.24; O -2.12 -0.58 2.16; O -2.04 -0.85 -2.24; O 3.11 0.59 -0.01; O -0.18 -3.06 0.91; In 0.16 -1.42 -2.87; O 0.67 3.08 -0.65", "imaginary_wavenumber_cm⁻¹": 103}, "end": {"metals_about_the_emptied_site": "In3"}, "end_over_the_start_eV": {"r²SCAN": 0.12, "HSE06": 0.17, "DD-PBE0": 0.17, "HISS": 0.24}, "barrier_eV": {"r²SCAN": 0.54, "HSE06": 0.51, "DD-PBE0": 0.51, "HISS": 0.55, "HSE06, relaxed": 0.55}, "barrier's_range_across_methods": {"eV": 0.04, "percent_of_their_mean": 7}, "zero-point_change_eV": 0.01, "rates": {"100 °C": {"prefactor_THz": 1.4, "log10_of_the_rate_per_second": {"r²SCAN": 4.9, "HSE06": 5.2, "DD-PBE0": 5.2, "HISS": 4.7, "HSE06, relaxed": 4.8}, "range_in_decades": 0.5}, "250 °C": {"prefactor_THz": 1.5, "log10_of_the_rate_per_second": {"r²SCAN": 7.0, "HSE06": 7.2, "DD-PBE0": 7.2, "HISS": 6.9, "HSE06, relaxed": 6.9}, "range_in_decades": 0.4}, "400 °C": {"prefactor_THz": 1.5, "log10_of_the_rate_per_second": {"r²SCAN": 8.2, "HSE06": 8.4, "DD-PBE0": 8.4, "HISS": 8.1, "HSE06, relaxed": 8.1}, "range_in_decades": 0.3}}, "notes": ["At the end, relaxing in HSE06 led to another structure, with a move of 1.1 Å, so that has no value."]}, {"hop": "the vacancy moves", "saddles_on_the_way": 4, "at_the_highest": "a rearrangement on the way", "film's_change": {"furthest_move": "O by 2.89 Å", "move_over_0.5_Å": "10 O and 2 In", "bonds_broken": "9 In–O and 2 Nb–O", "bonds_made": "11 In–O and 2 Nb–O"}, "saddle": {"its_unstable_mode_moves_most": "O", "moving_O's_metals": "Nb at 2.00 Å (6 O), In at 2.16 Å (5 O)", "atoms_within_3.5_Å_of_the_moving_O_xyz": "O 0.00 0.00 0.00; Nb 0.20 -0.61 -1.89; In 1.77 -0.57 1.09; O 2.32 -0.55 -0.91; O -0.02 1.45 -2.18; O -2.44 -0.60 -1.01; In 0.51 2.64 -0.68; In -2.92 0.33 0.75; O -1.97 -1.18 2.01; O 0.65 -2.50 -1.79; O 2.04 1.14 2.19; O 0.80 -1.79 2.54; Nb -0.79 -2.66 1.91", "imaginary_wavenumber_cm⁻¹": 79}, "end": {"metals_about_the_emptied_site": "In3"}, "end_over_the_start_eV": {"r²SCAN": 0.76, "HSE06": 0.73, "DD-PBE0": 0.73, "HISS": 0.77, "HSE06, relaxed": 0.72}, "barrier_eV": {"r²SCAN": 1.07, "HSE06": 1.05, "DD-PBE0": 1.05, "HISS": 1.11, "HSE06, relaxed": 1.04}, "barrier's_range_across_methods": {"eV": 0.07, "percent_of_their_mean": 7}, "zero-point_change_eV": 0.03, "other_saddles_that_slow_it": [{"over_r²SCAN's_highest_eV": {"r²SCAN": -0.05, "HSE06": 0.03, "DD-PBE0": 0.02, "HISS": 0.08}, "imaginary_wavenumber_cm⁻¹": 106, "zero-point_change_eV": 0.0, "prefactor_THz": {"100 °C": 4.2, "250 °C": 4.5, "400 °C": 4.6}}], "rates": {"100 °C": {"prefactor_THz": 0.5, "log10_of_the_rate_per_second": {"r²SCAN": -2.7, "HSE06": -2.5, "DD-PBE0": -2.6, "HISS": -3.7, "HSE06, relaxed": -2.5}, "range_in_decades": 1.3}, "250 °C": {"prefactor_THz": 0.58, "log10_of_the_rate_per_second": {"r²SCAN": 1.5, "HSE06": 1.6, "DD-PBE0": 1.6, "HISS": 0.8, "HSE06, relaxed": 1.7}, "range_in_decades": 0.9}, "400 °C": {"prefactor_THz": 0.62, "log10_of_the_rate_per_second": {"r²SCAN": 3.8, "HSE06": 3.9, "DD-PBE0": 3.9, "HISS": 3.3, "HSE06, relaxed": 3.9}, "range_in_decades": 0.7}}, "notes": ["Its rates count the other saddle given too, while the barrier and the prefactor beside them are those of r²SCAN's highest alone. A height over it is from single points at both saddles, as the search left them, with spin tested only at a narrow gap. Relaxed HSE06 takes HSE06's."]}]}, {"charge": "0", "start": {"vacant_O_site_in_the_perfect_film": {"its_metals_(and_how_many_O_each_has)": "In at 2.10 Å (5 O), In at 2.12 Å (5 O), In at 2.12 Å (6 O)", "Bader_charge_e": -1.24, "electron's_potential_energy_over_the_mean_at_O_eV": 0.03}, "trapped_electrons": {"of_the_highest_filled_level": "In with 4 O has 18% (and gains 0.53 e), In with 5 O has 13% (and gains 0.35 e), In with 5 O has 8% (and gains 0.23 e)", "closest_of_those_metals": "In–In at 2.94 Å, against 3.16 in the perfect film"}}, "search": "15 relaxations at neighbouring places, 12 NEBs and 17 saddles", "ionising": "It can give electrons to the conduction band. In r²SCAN the lowest such way found has its top 0.19 eV over the start. That is only an upper bound, and has no rate, since the band lies well over its true edge at this k-point.", "hops": "None with a converged saddle and its electrons trapped all the way was found within about 3.5 eV, which doesn't show that there is none.", "notes": ["The search went on past any minimum in which its electrons stayed on the same two metals, or in the same lone pair of a Sn, Sb or Ge, and counted that as its own site."]}], "note_on_the_runs": "A run of rough relaxations has up to four, with the time of all and the steps of the longest.", "run_times": ["rough r²SCAN relaxations of a search, in our DFT code, 12 runs (159 atoms): 104 to 866 s each on 4 vCPUs (AMD EPYC, Intel Xeon).", "rough r²SCAN bands, with their saddles and descents, in our DFT code, 46 runs (159 atoms): 169 to 5,983 s each on 4 vCPUs (AMD EPYC, Intel Xeon).", "r²SCAN saddle search and single point, in our DFT code, 4 runs (159 atoms): 679 to 1,043 s each on 8 vCPUs (Intel Xeon).", "single points in HSE06, DD-PBE0, HISS, with the search for lower states, in our DFT code, 6 runs (159 atoms): 725 to 2,098 s each on 16 vCPUs (AMD EPYC, Intel Xeon).", "HSE06 saddle search and single point, in our DFT code, 3 runs (159 atoms): 1,025 to 1,900 s each on 16 vCPUs (Intel Xeon).", "r²SCAN relaxation and single point, in our DFT code, 3 runs (159 atoms): 555 to 745 s each on 8 vCPUs (Intel Xeon).", "HSE06 relaxation and single point, in our DFT code, 3 runs (159 atoms): 575 to 1,234 s each on 16 vCPUs (AMD EPYC, Intel Xeon).", "the whole cell's rough r²SCAN force constants, by finite differences, in our DFT code, 5 runs (159 atoms): 162 to 191 s each on one H100.", "single points in r²SCAN, HSE06, DD-PBE0, HISS, with the search for lower states, in our DFT code, 2 runs (159 atoms): 45 to 49 s each on one H100."]}